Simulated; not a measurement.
{"material": "P6₃/mmc InSe(0001) on P-3m1 MgBe₂N₂(0001)", "family": "junctions of semiconductors and insulators", "design": {"substrate": "MgBe2N2", "film": "InSe", "fit": 1}, "method": "One abrupt interface between two stoichiometric slabs in vacuum, at 0 K, with the film strained to the substrate. Indices are on the axes of each space group's standard setting. Each crystal was relaxed beforehand in r²SCAN+rVV10 in VASP. The learned potential PET-MAD ranked its faces and endings, and with D3 chose the arrangement, and but for magnetic metals and some other magnets set the film's thinning and inner displacements and each slab's far face, which DFT holds as they are. r²SCAN+rVV10 in our DFT code (PAW, 480 eV, dipole correction) relaxed up to 6 Å on each side of the interface, and the same atoms of each slab alone, for up to three pairs of endings. The values are those of the pair with the highest work of separation less the cost of its two cuts, which is the potential's less what the bare slabs gain in DFT. Band edges are those of the unstrained bulk crystals in HSE06, plus any spin–orbit shift from r²SCAN in VASP, lined up by the atoms' potentials in each slab's middle, and followed to the interface along any field there.", "check_against_measurements": {"summary": "The valence offsets were compared with published measurements on 103 pairs, whatever face was measured, and the conduction offsets on 40, many of them derived from measured gaps. They were 0.91 and 0.93 eV off (root mean square). Half of the valence offsets were within 0.38 eV, but 19 missed by over 1 eV, and the worst by 3.9 eV. Sorted afterwards, those with a face that is said to be made neutral by a partly filled plane, or with a warning of a field, did no better than predicting no change, and those with a gap of over 6 eV were about 1.2 eV off. The work and the dipole are unchecked. About a fifth of the library was added after this comparison: most of its magnets, ordered alloys and semimetals, every crystal of over 24 atoms, and those with Pr, Nd or a noble gas.", "properties": {"valence offset": {"bar": "missed, with a mean error in a change of 0.92 eV, against a bar of 0.35 and 1.76 for predicting no change", "least_change_taken_as_resolved": "0.95 eV"}, "conduction offset": {"bar": "missed, with a mean error in a change of 0.70 eV, against a bar of 0.35 and 1.42 for predicting no change", "least_change_taken_as_resolved": "0.95 eV"}}}, "warnings": ["Nothing tests how far the two crystals would react in time, or whether this interface could be grown. Other faces, endings or oxygen contents can give very different values."], "caution": "Some of these results are doubtful; see the notes after them.", "substrate": {"formula": "MgBe2N2", "space_group": "P-3m1", "lattice_lengths_A": [2.937, 2.937, 5.053], "face": "(0001)", "cells_in_the_ending": 1, "outer_planes_before_relaxing": "Be, N at 0.5 Å, Mg at 1.9 Å", "on_the_relaxed_bare_face": "each element's outermost atom lies at a depth of 0.0 Å for Be, 0.3 Å for N and 1.8 Å for Mg", "hse06_gap_eV": 5.43, "r2scan_rvv10_gap_without_spin_orbit_coupling_eV": 4.77, "spin_orbit_coupling_included": false, "bare_ionisation_energy_eV": 5.27, "bare_electron_affinity_eV": -0.16}, "film": {"formula": "InSe", "space_group": "P6_3/mmc", "lattice_lengths_A": [4.026, 4.026, 16.911], "face": "(0001)", "cells_in_the_ending": 1, "outer_planes_before_relaxing": "Se, In at 1.3 Å", "on_the_relaxed_bare_face": "each element's outermost atom lies at a depth of 0.0 Å for Se and 1.3 Å for In", "note": "The lattice lengths are the unstrained crystal's, and the bare levels the strained film's.", "hse06_gap_eV": 1.12, "r2scan_rvv10_gap_without_spin_orbit_coupling_eV": 0.81, "spin_orbit_coupling_included": true, "bare_ionisation_energy_eV": 5.63, "bare_electron_affinity_eV": 4.51}, "fit": "4 cells of InSe(0001) on 7 of MgBe₂N₂(0001), with [2-1-10] along [5-4-10], in 52.3 Å² and 188 atoms; the film is strained by −3.5% and −3.5% in the plane and +2.1% along its normal", "values": {"valence_offset_eV": -0.34, "conduction_offset_eV": -4.64, "work_of_separation_J_per_m2": 0.32, "shortest_distance_across_A": 3.03, "interface_dipole_eV": 0.02, "alignment": "staggered (type II), with the lower conduction edge in InSe and the higher valence edge in MgBe₂N₂"}, "standard_errors": {"valence_offset_eV": 0.2, "conduction_offset_eV": 0.2, "interface_dipole_eV": 0.2}, "definitions": {"valence_offset_eV": "The film's valence edge less the substrate's.", "conduction_offset_eV": "The film's conduction edge less the substrate's.", "work_of_separation_J_per_m2": "The energy to part the interface into two relaxed slabs, with the film still strained.", "shortest_distance_across_A": "The shortest distance between an atom of the substrate and one of the film.", "interface_dipole_eV": "How far joining raises the film's levels against the substrate's, from where a common vacuum level puts them.", "standard_errors": "Rough allowances for tied endings, a field in a slab, charge in r²SCAN's bands or a semimetal's gap on the k-mesh. They aren't statistical, and leave out the method's own error."}, "search": ["the learned potential PET-MAD, with D3's dispersion, relaxed 32 placings, and has a work of separation of 0.45 J/m² for this one", "MgBe₂N₂ ends, before relaxing and in one cell of its face, in Be, N at 0.5 Å, Mg at 1.9 Å", "InSe ends, before relaxing and in one cell of its face, in Se, In at 1.3 Å"], "other_endings": [], "bonding": "shortest distance across 3.03 Å (Se–Be, the film's atom first); contacts within 1.17 times their covalent radii and 0.7 Å of both atoms' shortest: none", "structure": {"cell_A": [[-1.469, 7.631, 0.0], [-5.874, -5.087, 0.0], [0.0, 0.0, 57.6]], "symbols": "Be N Mg N Be Be N Mg N Be Be N Mg N Be Be N Mg N Be Be N Mg N Be Be N Mg N Be Be N Mg N Be Be N Mg N Be Be N Mg N Be Be N Mg N Be Be N Mg N Be Be N Mg N Be Be N Mg N Be Be N Mg N Be Be N Mg N Be Be N Mg N Be Be N Mg N Be Be N Mg N Be Be N Mg N Be Be N Mg N Be Be N Mg N Be Be N Mg N Be Be N Mg N Be Be N Mg N Be Be N Mg N Be Be N Mg N Be Be N Mg N Be Be N Mg N Be Se In In Se Se In In Se Se In In Se Se In In Se Se In In Se Se In In Se Se In In Se Se In In Se Se In In Se Se In In Se Se In In Se Se In In Se", "substrate_atoms": 140, "positions_from_the_learned_potential_A": [[-2.93, -1.7, 6.64], [-4.4, -0.85, 6.99], [-4.4, -2.54, 8.43], [-2.93, -1.69, 9.84], [-4.4, -0.85, 10.31], [-2.94, -1.7, 11.6], [-4.41, -0.85, 12.08], [-4.41, -2.54, 13.47], [-2.94, -1.7, 14.87], [-4.41, -0.85, 15.35], [-2.94, -1.7, 16.65], [-4.41, -0.85, 17.13], [-4.41, -2.54, 18.53], [-2.94, -1.7, 19.92], [-4.41, -0.85, 20.4], [-2.94, -1.7, 21.7], [-4.41, -0.85, 22.16], [-4.41, -2.55, 23.57], [-2.95, -1.7, 24.98], [-4.41, -0.85, 25.37], [-4.4, 0.85, 6.64], [-5.87, 1.7, 6.99], [-5.87, 0.0, 8.43], [-4.4, 0.85, 9.84], [-5.87, 1.7, 10.31], [-4.41, 0.85, 11.6], [-5.87, 1.7, 12.08], [-5.87, -0.0, 13.47], [-4.41, 0.85, 14.87], [-5.87, 1.7, 15.35], [-4.41, 0.85, 16.65], [-5.87, 1.7, 17.13], [-5.87, -0.0, 18.53], [-4.41, 0.85, 19.92], [-5.87, 1.7, 20.4], [-4.4, 0.85, 21.7], [-5.87, 1.69, 22.16], [-5.87, -0.0, 23.57], [-4.4, 0.85, 25.01], [-5.87, 1.69, 25.36], [-1.47, 0.85, 6.64], [-2.94, 1.7, 6.99], [-2.93, 0.0, 8.43], [-1.46, 0.85, 9.84], [-2.93, 1.7, 10.31], [-1.47, 0.85, 11.6], [-2.94, 1.7, 12.08], [-2.94, -0.0, 13.47], [-1.47, 0.85, 14.87], [-2.94, 1.7, 15.35], [-1.47, 0.85, 16.65], [-2.94, 1.7, 17.13], [-2.94, -0.0, 18.53], [-1.47, 0.85, 19.92], [-2.94, 1.7, 20.4], [-1.47, 0.85, 21.7], [-2.94, 1.69, 22.17], [-2.93, 0.0, 23.59], [-1.47, 0.85, 25.03], [-2.94, 1.71, 25.42], [-2.93, 3.39, 6.64], [-4.4, 4.24, 6.99], [-4.4, 2.55, 8.43], [-2.93, 3.39, 9.84], [-4.4, 4.24, 10.31], [-2.94, 3.39, 11.6], [-4.41, 4.24, 12.08], [-4.41, 2.54, 13.47], [-2.94, 3.39, 14.87], [-4.41, 4.24, 15.35], [-2.94, 3.39, 16.65], [-4.41, 4.24, 17.13], [-4.41, 2.54, 18.53], [-2.94, 3.39, 19.92], [-4.41, 4.24, 20.4], [-2.94, 3.39, 21.7], [-4.41, 4.24, 22.16], [-4.4, 2.54, 23.57], [-2.93, 3.4, 24.99], [-4.4, 4.24, 25.34], [-5.87, 3.39, 6.64], [-5.87, -3.39, 6.99], [-7.34, 2.55, 8.43], [-5.87, 3.39, 9.84], [-5.87, -3.39, 10.31], [-5.87, 3.39, 11.6], [-5.87, -3.39, 12.08], [0.0, 0.0, 13.47], [-5.87, 3.39, 14.87], [-5.87, -3.39, 15.35], [-5.87, 3.39, 16.65], [-5.87, -3.39, 17.13], [0.0, 0.0, 18.53], [-5.87, 3.39, 19.92], [-5.87, -3.39, 20.4], [-5.87, 3.39, 21.7], [-5.88, -3.39, 22.16], [-0.0, 0.0, 23.58], [-5.86, 3.39, 24.97], [-5.86, -3.4, 25.4], [-5.87, -1.7, 6.64], [-1.47, 4.24, 6.99], [-1.46, 2.55, 8.43], [-5.87, -1.69, 9.84], [-1.47, 4.24, 10.31], [-5.87, -1.7, 11.6], [-1.47, 4.24, 12.08], [-1.47, 2.54, 13.47], [-5.87, -1.7, 14.87], [-1.47, 4.24, 15.35], [-5.87, -1.7, 16.65], [-1.47, 4.24, 17.13], [-1.47, 2.54, 18.53], [-5.87, -1.7, 19.92], [-1.47, 4.24, 20.4], [-5.88, -1.7, 21.7], [-1.47, 4.24, 22.16], [-1.47, 2.54, 23.59], [-5.87, -1.7, 25.0], [-1.47, 4.24, 25.37], [-1.47, 5.94, 6.64], [-1.47, -0.85, 6.99], [-2.93, 5.09, 8.43], [-1.46, 5.94, 9.84], [-1.47, -0.85, 10.31], [-1.47, 5.94, 11.6], [-1.47, -0.85, 12.08], [-2.94, 5.09, 13.47], [-1.47, 5.94, 14.87], [-1.47, -0.85, 15.35], [-1.47, 5.94, 16.65], [-1.47, -0.85, 17.13], [-2.94, 5.09, 18.53], [-1.47, 5.94, 19.92], [-1.47, -0.85, 20.4], [-1.47, 5.94, 21.7], [-1.47, -0.85, 22.16], [-2.94, 5.09, 23.57], [-1.47, 5.94, 25.01], [-1.48, -0.85, 25.41], [-2.13, -1.41, 50.96], [-2.13, 4.53, 49.62], [-2.12, 4.53, 46.84], [-2.12, -1.41, 45.5], [-2.12, 4.53, 42.33], [-2.12, -1.41, 40.99], [-2.12, -1.41, 38.2], [-2.12, 4.53, 36.86], [-2.13, -1.41, 33.7], [-2.13, 4.52, 32.36], [-2.13, 4.48, 29.57], [-2.09, -1.42, 28.22], [-2.86, 2.41, 50.96], [-1.39, 0.71, 49.62], [-1.39, 0.71, 46.84], [-2.86, 2.41, 45.5], [-1.39, 0.71, 42.33], [-2.86, 2.41, 40.99], [-2.85, 2.41, 38.2], [-1.39, 0.71, 36.86], [-2.86, 2.4, 33.7], [-1.39, 0.71, 32.37], [-1.41, 0.7, 29.61], [-2.89, 2.35, 28.21], [-5.06, -3.95, 50.96], [-5.06, 1.98, 49.62], [-5.06, 1.98, 46.84], [-5.06, -3.95, 45.5], [-5.06, 1.98, 42.33], [-5.06, -3.95, 40.99], [-5.06, -3.95, 38.2], [-5.06, 1.98, 36.86], [-5.06, -3.96, 33.7], [-5.06, 1.98, 32.36], [-5.1, 1.98, 29.57], [-5.1, -3.93, 28.23], [-5.8, -0.14, 50.96], [-4.33, -1.83, 49.62], [-4.33, -1.83, 46.84], [-5.79, -0.14, 45.5], [-4.32, -1.83, 42.33], [-5.79, -0.14, 40.99], [-5.79, -0.14, 38.2], [-4.32, -1.83, 36.86], [-5.8, -0.14, 33.7], [-4.33, -1.84, 32.36], [-4.32, -1.82, 29.58], [-5.8, -0.15, 28.22]], "relaxed_positions_A": [[-2.93, -1.7, 6.64], [-4.4, -0.85, 6.99], [-4.4, -2.54, 8.43], [-2.93, -1.69, 9.84], [-4.4, -0.85, 10.31], [-2.94, -1.7, 11.6], [-4.41, -0.85, 12.08], [-4.41, -2.54, 13.47], [-2.94, -1.7, 14.87], [-4.41, -0.85, 15.35], [-2.94, -1.7, 16.65], [-4.41, -0.85, 17.13], [-4.41, -2.54, 18.53], [-2.94, -1.7, 19.92], [-4.41, -0.85, 20.4], [-2.94, -1.7, 21.7], [-4.41, -0.85, 22.17], [-4.41, -2.55, 23.58], [-2.94, -1.7, 25.01], [-4.41, -0.85, 25.37], [-4.4, 0.85, 6.64], [-5.87, 1.7, 6.99], [-5.87, 0.0, 8.43], [-4.4, 0.85, 9.84], [-5.87, 1.7, 10.31], [-4.41, 0.85, 11.6], [-5.87, 1.7, 12.08], [-5.87, 0.0, 13.47], [-4.41, 0.85, 14.87], [-5.87, 1.7, 15.35], [-4.41, 0.85, 16.65], [-5.87, 1.7, 17.13], [-5.87, 0.0, 18.53], [-4.41, 0.85, 19.92], [-5.87, 1.7, 20.4], [-4.41, 0.85, 21.7], [-5.87, 1.69, 22.17], [-5.87, -0.0, 23.58], [-4.4, 0.85, 25.03], [-5.87, 1.69, 25.37], [-1.47, 0.85, 6.64], [-2.94, 1.7, 6.99], [-2.93, 0.0, 8.43], [-1.46, 0.85, 9.84], [-2.93, 1.7, 10.31], [-1.47, 0.85, 11.6], [-2.94, 1.7, 12.08], [-2.94, 0.0, 13.47], [-1.47, 0.85, 14.87], [-2.94, 1.7, 15.35], [-1.47, 0.85, 16.65], [-2.94, 1.7, 17.13], [-2.94, 0.0, 18.53], [-1.47, 0.85, 19.92], [-2.94, 1.7, 20.4], [-1.47, 0.85, 21.7], [-2.94, 1.7, 22.18], [-2.94, 0.0, 23.59], [-1.47, 0.85, 25.04], [-2.94, 1.7, 25.4], [-2.93, 3.39, 6.64], [-4.4, 4.24, 6.99], [-4.4, 2.55, 8.43], [-2.93, 3.39, 9.84], [-4.4, 4.24, 10.31], [-2.94, 3.39, 11.6], [-4.41, 4.24, 12.08], [-4.41, 2.54, 13.47], [-2.94, 3.39, 14.87], [-4.41, 4.24, 15.35], [-2.94, 3.39, 16.65], [-4.41, 4.24, 17.13], [-4.41, 2.54, 18.53], [-2.94, 3.39, 19.92], [-4.41, 4.24, 20.4], [-2.94, 3.39, 21.7], [-4.41, 4.24, 22.17], [-4.4, 2.54, 23.58], [-2.94, 3.4, 25.02], [-4.41, 4.24, 25.36], [-5.87, 3.39, 6.64], [-5.87, -3.39, 6.99], [-7.34, 2.55, 8.43], [-5.87, 3.39, 9.84], [-5.87, -3.39, 10.31], [-5.87, 3.39, 11.6], [-5.87, -3.39, 12.08], [0.0, 0.0, 13.47], [-5.87, 3.39, 14.87], [-5.87, -3.39, 15.35], [-5.87, 3.39, 16.65], [-5.87, -3.39, 17.13], [0.0, 0.0, 18.53], [-5.87, 3.39, 19.92], [-5.87, -3.39, 20.4], [-5.87, 3.39, 21.7], [-5.88, -3.39, 22.17], [-0.0, 0.0, 23.58], [-5.87, 3.39, 25.01], [-5.87, -3.39, 25.39], [-5.87, -1.7, 6.64], [-1.47, 4.24, 6.99], [-1.46, 2.55, 8.43], [-5.87, -1.69, 9.84], [-1.47, 4.24, 10.31], [-5.87, -1.7, 11.6], [-1.47, 4.24, 12.08], [-1.47, 2.54, 13.47], [-5.87, -1.7, 14.87], [-1.47, 4.24, 15.35], [-5.87, -1.7, 16.65], [-1.47, 4.24, 17.13], [-1.47, 2.54, 18.53], [-5.87, -1.7, 19.92], [-1.47, 4.24, 20.4], [-5.88, -1.7, 21.7], [-1.47, 4.24, 22.17], [-1.47, 2.54, 23.58], [-5.88, -1.7, 25.03], [-1.47, 4.24, 25.38], [-1.47, 5.94, 6.64], [-1.47, -0.85, 6.99], [-2.93, 5.09, 8.43], [-1.46, 5.94, 9.84], [-1.47, -0.85, 10.31], [-1.47, 5.94, 11.6], [-1.47, -0.85, 12.08], [-2.94, 5.09, 13.47], [-1.47, 5.94, 14.87], [-1.47, -0.85, 15.35], [-1.47, 5.94, 16.65], [-1.47, -0.85, 17.13], [-2.94, 5.09, 18.53], [-1.47, 5.94, 19.92], [-1.47, -0.85, 20.4], [-1.47, 5.94, 21.7], [-1.47, -0.85, 22.18], [-2.94, 5.09, 23.58], [-1.47, 5.94, 25.03], [-1.47, -0.85, 25.39], [-2.13, -1.41, 51.08], [-2.13, 4.52, 49.74], [-2.13, 4.53, 46.96], [-2.13, -1.41, 45.61], [-2.13, 4.52, 42.45], [-2.13, -1.41, 41.1], [-2.13, -1.41, 38.32], [-2.13, 4.52, 36.98], [-2.13, -1.42, 33.81], [-2.13, 4.52, 32.47], [-2.12, 4.51, 29.69], [-2.11, -1.41, 28.35], [-2.87, 2.4, 51.08], [-1.4, 0.71, 49.74], [-1.4, 0.71, 46.96], [-2.86, 2.41, 45.61], [-1.39, 0.71, 42.45], [-2.86, 2.4, 41.1], [-2.86, 2.4, 38.32], [-1.39, 0.71, 36.98], [-2.87, 2.4, 33.81], [-1.4, 0.7, 32.48], [-1.4, 0.7, 29.71], [-2.87, 2.38, 28.35], [-5.07, -3.96, 51.08], [-5.07, 1.98, 49.74], [-5.07, 1.98, 46.96], [-5.07, -3.95, 45.61], [-5.07, 1.98, 42.45], [-5.07, -3.96, 41.1], [-5.06, -3.96, 38.32], [-5.06, 1.98, 36.98], [-5.07, -3.96, 33.81], [-5.07, 1.98, 32.47], [-5.08, 1.97, 29.69], [-5.09, -3.94, 28.35], [-5.8, -0.14, 51.08], [-4.34, -1.84, 49.74], [-4.33, -1.83, 46.96], [-5.8, -0.14, 45.61], [-4.33, -1.84, 42.45], [-5.8, -0.14, 41.1], [-5.8, -0.14, 38.32], [-4.33, -1.83, 36.98], [-5.8, -0.14, 33.81], [-4.33, -1.84, 32.47], [-4.33, -1.83, 29.69], [-5.8, -0.14, 28.33]], "largest_force_eV_per_A": 0.05}, "notes_on_the_results": {"warnings": ["In r²SCAN's narrower gaps the two crystals' bands overlap, so charge that passes between them may make the offsets too small."]}, "run_times": ["structure search with the learned potential PET-MAD and D3 (188 atoms): 272 s on 16 vCPUs (AMD EPYC).", "r²SCAN+rVV10 potentials and edges of a bulk crystal in our DFT code, 2 runs (5 to 8 atoms): 4 to 8 s each on 16 vCPUs (AMD EPYC, Intel Xeon).", "HSE06 band edges of a bulk crystal in our DFT code, 2 runs (5 to 8 atoms): 5 to 14 s each on 16 vCPUs (AMD EPYC, Intel Xeon).", "r²SCAN+rVV10 relaxation of a slab in our DFT code, 3 runs (48 to 188 atoms): 74 to 1,399 s each on 16 vCPUs (Intel Xeon).", "r²SCAN+rVV10 single point of a slab in our DFT code, 3 runs (48 to 188 atoms): 63 to 393 s each on 16 vCPUs (Intel Xeon)."]}